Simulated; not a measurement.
{"formula": "KInH", "space_group": "R-3m", "property": "plasma frequency and Fermi velocity", "method": {"name": "r²SCAN+rVV10", "program": "The DFT code and BoltzTraP2 26.3.1", "known_error": "In our tests on 28 metals, its plasma frequencies missed the measured ones by 13% in the median and were mostly too high, most of all in the magnets Fe and FeSn, at 1.7 and 2.6 times the measured."}, "caution": "Some of these results are doubtful; see the notes after them.", "values": {"plasma_frequency_eV": null, "rms_fermi_velocity_1e5_m_per_s": null, "resistivity_times_mean_free_path_1e-16_ohm_m2": null}, "structure": {"cell": {"a": 5.085, "c": 20.745}, "sites": [["K", "6c", 0, 0, 0.1002], ["In", "6c", 0, 0, 0.3234], ["H", "6c", 0, 0, 0.231]], "relaxed_in": "r²SCAN+rVV10", "starting_structure": "a guess, made by putting other elements into another crystal's structure, and relaxing or resizing it with learned potentials"}, "ground_state": {"method": "r²SCAN+rVV10", "program": "dft", "energy_above_hull_meV_per_atom": 0, "magnetic_order": "none"}, "notes_on_the_results": {"notes": ["BoltzTraP2 interpolated the bands from 8570 irreducible k-points. The sums over the Fermi surface are at 300 K, without spin–orbit coupling. The plasma frequency is Drude's, unscreened. All electrons are taken to have one mean free path λ, which isn't calculated. Correlations that make electrons heavier are left out. The figures below failed a check, so they are only a guide, and aren't given as values.", "The plasma frequency is 0.65 eV in the ab plane and 0.05 along c, with a root mean square of 0.53. The root-mean-square velocity is 5.60 × 10⁵ m/s. On their own k-mesh, these sums have 0.009 states per eV and atom at the Fermi level.", "The resistivity times λ is 957 × 10⁻¹⁶ Ω m² in the ab plane and 70000 along c, with a harmonic mean of 1400. A product of over 999 isn't given as a value, since it is only rough, and the k-mesh's noise can make it far too low.", "With under 0.02 states per eV and atom at the Fermi level the sums are unsure, since the k-meshes may miss or misjudge such small pockets of carriers.", "A plasma frequency under 0.2 eV may be mostly the k-mesh's noise.", "The remaining notes are on the crystal's structure and ground state.", "The ground state's bands, in r²SCAN+rVV10, touch or overlap only slightly, and that functional can close a real gap."]}, "run_times": {"this_property": ["r²SCAN+rVV10 single point with band energies (6 atoms, 320 k-points, bands at 58 k-points): 13 s on 4 vCPUs (Intel Xeon).", "r²SCAN+rVV10 single point with band energies, 11 runs (6 atoms, 320 k-points): from 8 s (bands at 165 k-points) to 44 s (bands at 4,285 k-points) on 16 vCPUs (Intel Xeon), summing to 3.2 min.", "BoltzTraP2, band interpolation and Boltzmann transport, 5 runs (6 atoms, 3 bands): from 4 s (58 irreducible k-points) to 60 s (2,891 irreducible k-points) on 4 vCPUs (AMD EPYC), summing to 85 s.", "BoltzTraP2, band interpolation and Boltzmann transport (6 atoms, 3 bands, 8,570 irreducible k-points): 4.5 min on 32 vCPUs (Intel Xeon).", "Together these used 3.4 vCPU-hours."]}}